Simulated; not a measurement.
{"property": "binding of a point defect to a dislocation", "host": "Nb", "host_structure": "bcc", "dislocation": "1/2⟨111⟩ edge dislocation", "burgers_vector": "1/2⟨111⟩, 2.83 Å long", "line": "⟨112⟩", "glide_plane": "{110}", "defect": "interstitial S", "series": ["Interstitials at the 1/2⟨111⟩ edge dislocation in Nb, by defect", "Interstitial S at the dislocations of Nb, by dislocation", "Interstitial S at the 1/2⟨111⟩ edge dislocation in bcc elements, by host"], "definition": "The defect's energy in the perfect crystal less that at its best place found at the core, each over the same cell without it, so that a positive value means attraction. The defect is defined by the atoms added and removed, and may take any shape.", "cell": "A periodic cell of 414 atoms, 8.0 Å long along the line, has two straight dislocations of opposite sign. Each lies 20 Å from the nearest other, and the cell was strained to cancel its mean normal stresses across the line, which leaves shear stresses of up to 0.2 GPa. One dislocation takes the defect.", "method": "Plane-wave PAW DFT in our DFT code, at 0 K, with no vibrations or spin–orbit coupling. Every run has a cutoff of 330 eV (the middle of its fade, and below the program's default for many elements) and Gaussian smearing of 0.25 eV. PBEsol relaxed the structures, at its own lattice. The values in r²SCAN and RPBE are single points on those, scaled to each one's own volume. Each supercell's energy follows our DFT code's search for lower electronic states, magnetic ones included. The reference is a perfect supercell of 216 atoms with the same length along the line. Forces are under 0.02 eV/Å, with the atoms over 11 Å across the line from the defect held, on a 1×1×2 k-mesh that is shifted by a quarter step. Half-shifted meshes of 2×2×8 and 3×3×8 in the two cells, run from the same moments with no new search, change PBEsol's binding by +0.04 eV, which is added to each method's value. They also decide between places within 0.08 eV.", "search": "At the core the learned potential PET-MAD made 88 relaxations, from unlike hollows and other places and from random leaps. DFT relaxed 4 structures: the lowest of those. The perfect crystal was searched likewise, with 1 in DFT.", "known_errors": "This kind of calculation narrowly missed its check against measurements. r²SCAN gave 9 of 13 bindings within a factor of 1.5 (median error 18%), while H in Al, N in Fe, O in Ta and Ag in Al were 36 to 70% too weak. Differences between like cases had 13 of 16 signs right, but a median error of 53%, where 50% was allowed. That covers only the hosts Al, Fe, Ni, Cu, Ag, Ta and W. In a test with embedded-atom potentials, this cell bound a vacancy 8% more strongly in W and 2% more strongly in Fe than a cell over twice as wide. In 5 DFT repeats, a line at least half as long again changed the binding by 0.015 eV (3%) on average. In 11 random cases, a search twice as wide and from another seed changed none by over 0.03 eV (3%). On nine bindings in Al, Cu, Mo and W, eight of them in smaller cells, r²SCAN in VASP differed by 0.012 eV (2%) on average, and by at most 0.035 eV (9%). On 27 in Al, Nb and Ta it differed by 0.029 eV (4%) on average, and most for Fe, whose moments differed too: by 0.12 eV (14%) in Ta, and by 0.23 eV in Nb, where our DFT code found no binding. In 58 tests of r²SCAN, PBEsol and RPBE on small cells, these settings gave forces within 0.5% of those at 600 eV with the default cores.", "binding_energy_eV": {"PBEsol": 1.36, "r²SCAN": 1.16, "RPBE": 1.19}, "agreement": "All find attraction. They span 0.20 eV, or 16% of their mean size.", "by_place": {"about": "PBEsol's binding at each unlike place that it relaxed, on the relaxations' mesh, plus the finer meshes' change of the best place's binding. So the other rows can be 0.1 eV off.", "columns": ["x from the core's middle (Å)", "y", "the clean site's volume (% over the crystal's)", "nearest atoms", "binding (eV)"], "rows": [[0.3, 1.5, 4.8, "7 Nb at 2.33–2.63 Å", 1.36], [-0.1, 1.1, 3.8, "8 Nb at 2.34–2.80 Å", 1.35]]}, "structures_in_PBEsol": {"about": "Of the main states. Atoms are given in Å from the guest, with z along the line, and at the core y normal to {110}. The crystal's nearest neighbours are 2.83 Å apart. An interstitial's clean site is the six nearest atoms of the clean cell. A Löwdin charge depends on its basis, and suits only a comparison of the two places.", "clean_core": {"atoms_unlike_the_crystal's_by_common_neighbour_analysis_in_8.02_ang_of_line": {"other": 13}}, "at_the_core": {"ang_from_the_core's_middle": 1.5, "side": "away from the extra half-plane (stretched)", "clean_site's_Voronoi_volume_percent_over_the_crystal's": 4.8, "nearest_atoms": "7 Nb at 2.33–2.63 Å", "host_atoms_that_moved_over_0.3_bonds": 0, "Lowdin_charge_e": 0.06, "moment_added_to_the_cell_muB": 0.0, "atoms": ["S 0.00 0.00 0.00", "Nb -1.46 0.38 1.78", "Nb 1.52 0.39 -1.73", "Nb 0.02 2.53 0.00", "Nb 1.30 -2.17 0.02", "Nb -1.32 -2.18 -0.02", "Nb -2.22 0.40 -1.29", "Nb 2.25 0.41 1.29", "Nb 0.42 -2.21 -2.66", "Nb -0.45 -2.21 2.68", "Nb -0.97 2.58 -2.64", "Nb 1.02 2.59 2.65", "Nb 2.11 -2.04 2.70", "Nb 0.06 0.32 -3.99", "Nb -2.13 -2.06 -2.71", "Nb -3.02 2.65 0.03", "Nb 3.06 2.66 -0.03"]}, "in_the_perfect_crystal": {"nearest_atoms": "6 Nb at 2.25–2.38 Å", "host_atoms_that_moved_over_0.3_bonds": 0, "Lowdin_charge_e": 0.23, "moment_added_to_the_cell_muB": 0.0, "atoms": ["S 0.00 0.00 0.00", "Nb -1.30 1.59 -0.92", "Nb 1.30 -1.59 0.92", "Nb 0.01 1.20 2.04", "Nb -0.01 -1.20 -2.04", "Nb -1.94 -1.19 0.70", "Nb 1.94 1.19 -0.70", "Nb -0.94 -1.19 3.33", "Nb 0.95 1.18 -3.33", "Nb 2.86 1.14 2.01", "Nb -2.86 -1.14 -2.01", "Nb -2.87 1.19 1.98", "Nb 2.87 -1.19 -1.98", "Nb 0.95 3.51 0.64", "Nb -0.95 -3.51 -0.64", "Nb -3.93 1.19 -0.69", "Nb 3.93 -1.19 0.69", "Nb 1.96 -1.21 3.47", "Nb -1.96 1.21 -3.48", "Nb 0.01 3.61 -2.09", "Nb -1.95 3.62 0.68", "Nb -0.01 -3.61 2.09", "Nb 1.95 -3.62 -0.68"]}}, "run_times": ["PBEsol relaxation of the host alone in the dipole's cell, with a search for lower electronic states, in our DFT code (414 atoms): 116 s on one H200.", "a search of a defect's sites and shapes, with the learned potential PET-MAD, 2 runs (216 to 414 atoms): 370 to 395 s each on 16 vCPUs (AMD EPYC, Intel Xeon).", "PBEsol relaxation of the defect in the dipole's cell, with a search for lower electronic states, in our DFT code, 4 runs (415 atoms): 79 to 91 s each on one H100.", "PBEsol single point of the host alone in the dipole's cell, on a finer mesh, in our DFT code (414 atoms): 38 s on one H200.", "PBEsol single point of the defect in the dipole's cell, on a finer mesh, in our DFT code, 2 runs (415 atoms): 34 to 35 s each on one H100.", "r²SCAN single point of the defect in the dipole's cell, with a search for lower electronic states, in our DFT code (415 atoms): 125 s on one H100.", "r²SCAN single point of the host alone in the dipole's cell, with a search for lower electronic states, in our DFT code (414 atoms): 129 s on one H200.", "RPBE single point of the defect in the dipole's cell, with a search for lower electronic states, in our DFT code (415 atoms): 68 s on one H100.", "RPBE single point of the host alone in the dipole's cell, with a search for lower electronic states, in our DFT code (414 atoms): 71 s on one H200.", "PBEsol relaxation of the host alone in the perfect supercell, with a search for lower electronic states, in our DFT code (216 atoms): 700 s on 16 vCPUs (AMD EPYC).", "PBEsol relaxation of the defect in the perfect supercell, with a search for lower electronic states, in our DFT code (217 atoms): 27 s on one H100.", "PBEsol single point of the host alone in the perfect supercell, on a finer mesh, in our DFT code (216 atoms): 21 s on one H100.", "PBEsol single point of the defect in the perfect supercell, on a finer mesh, in our DFT code (217 atoms): 23 s on one H100.", "r²SCAN single point of the defect in the perfect supercell, with a search for lower electronic states, in our DFT code (217 atoms): 41 s on one H100.", "r²SCAN single point of the host alone in the perfect supercell, with a search for lower electronic states, in our DFT code (216 atoms): 1,502 s on 16 vCPUs (AMD EPYC).", "RPBE single point of the defect in the perfect supercell, with a search for lower electronic states, in our DFT code (217 atoms): 26 s on one H100.", "RPBE single point of the host alone in the perfect supercell, with a search for lower electronic states, in our DFT code (216 atoms): 779 s on 16 vCPUs (AMD EPYC)."]}